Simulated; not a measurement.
{"material": "Pn-3m SiC₂N₄(110) on F-43m AlAs(110)", "family": "junctions of semiconductors and insulators", "design": {"substrate": "AlAs", "film": "SiC2N4", "fit": 1}, "method": "One abrupt interface between two stoichiometric slabs in vacuum, at 0 K, with the film strained to the substrate. Indices are on the axes of each space group's standard setting. Each crystal was relaxed beforehand in r²SCAN+rVV10 in VASP. The learned potential PET-MAD ranked its faces and endings, and with D3 chose the arrangement, and but for magnetic metals and some other magnets set the film's thinning and inner displacements and each slab's far face, which DFT holds as they are. r²SCAN+rVV10 in our DFT code (PAW, 480 eV, dipole correction) relaxed up to 6 Å on each side of the interface, and the same atoms of each slab alone, for up to three pairs of endings. The values are those of the pair with the highest work of separation less the cost of its two cuts, which is the potential's less what the bare slabs gain in DFT. Band edges are those of the unstrained bulk crystals in HSE06, plus any spin–orbit shift from r²SCAN in VASP, lined up by the atoms' potentials in each slab's middle, and followed to the interface along any field there.", "check_against_measurements": {"summary": "The valence offsets were compared with published measurements on 103 pairs, whatever face was measured, and the conduction offsets on 40, many of them derived from measured gaps. They were 0.91 and 0.93 eV off (root mean square). Half of the valence offsets were within 0.38 eV, but 19 missed by over 1 eV, and the worst by 3.9 eV. Sorted afterwards, those with a face that is said to be made neutral by a partly filled plane, or with a warning of a field, did no better than predicting no change, and those with a gap of over 6 eV were about 1.2 eV off. The work and the dipole are unchecked. About a fifth of the library was added after this comparison: most of its magnets, ordered alloys and semimetals, every crystal of over 24 atoms, and those with Pr, Nd or a noble gas.", "properties": {"valence offset": {"bar": "missed, with a mean error in a change of 0.92 eV, against a bar of 0.35 and 1.76 for predicting no change", "least_change_taken_as_resolved": "0.95 eV"}, "conduction offset": {"bar": "missed, with a mean error in a change of 0.70 eV, against a bar of 0.35 and 1.42 for predicting no change", "least_change_taken_as_resolved": "0.95 eV"}}}, "known_limit": "Our DFT code often warns that a k-mesh, which is shifted off Γ, lacks the crystal's symmetry. For 107 bulk crystals with that warning, the HSE06 gaps were within 0.1 eV of VASP's. Its effect on the slabs is untested.", "warnings": ["Nothing tests how far the two crystals would react in time, or whether this interface could be grown. Other faces, endings or oxygen contents can give very different values."], "caution": "Some of these results are doubtful; see the notes after them.", "substrate": {"formula": "AlAs", "space_group": "F-43m", "lattice_lengths_A": [5.667, 5.667, 5.667], "face": "(110)", "cells_in_the_ending": 1, "outer_planes_before_relaxing": "AlAs, AlAs at 2.0 Å", "on_the_relaxed_bare_face": "each element's outermost atom lies at a depth of 0.0 Å for As and 0.7 Å for Al", "hse06_gap_eV": 1.98, "r2scan_rvv10_gap_without_spin_orbit_coupling_eV": 1.76, "spin_orbit_coupling_included": true, "bare_ionisation_energy_eV": 5.74, "bare_electron_affinity_eV": 3.76}, "film": {"formula": "SiC2N4", "space_group": "Pn-3m", "lattice_lengths_A": [6.639, 6.639, 6.639], "face": "(110)", "cells_in_the_ending": 1, "outer_planes_before_relaxing": "N, C at 1.0 Å, N at 2.0 Å (the cut goes through a plane of N₂, and leaves it partly filled, with N)", "on_the_relaxed_bare_face": "each element's outermost atom lies at a depth of 0.0 Å for N, 0.2 Å for C and 1.0 Å for Si", "note": "The lattice lengths are the unstrained crystal's, and the bare levels the strained film's.", "hse06_gap_eV": 5.56, "r2scan_rvv10_gap_without_spin_orbit_coupling_eV": 4.79, "spin_orbit_coupling_included": false, "bare_ionisation_energy_eV": 8.33, "bare_electron_affinity_eV": 2.77}, "fit": "1 cell of SiC₂N₄(110) on 3 of AlAs(110), with [001] along [1-1-2], in 68.1 Å² and 110 atoms; the film is strained by +4.5% and +4.5% in the plane and −7.5% along its normal", "values": {"valence_offset_eV": -1.7, "conduction_offset_eV": 1.88, "work_of_separation_J_per_m2": 0.77, "shortest_distance_across_A": 1.86, "interface_dipole_eV": 0.89, "alignment": "straddling (type I), with the lower conduction edge in AlAs and the higher valence edge in AlAs"}, "standard_errors": {}, "definitions": {"valence_offset_eV": "The film's valence edge less the substrate's.", "conduction_offset_eV": "The film's conduction edge less the substrate's.", "work_of_separation_J_per_m2": "The energy to part the interface into two relaxed slabs, with the film still strained.", "shortest_distance_across_A": "The shortest distance between an atom of the substrate and one of the film.", "interface_dipole_eV": "How far joining raises the film's levels against the substrate's, from where a common vacuum level puts them."}, "search": ["the learned potential PET-MAD, with D3's dispersion, relaxed 32 placings, and has a work of separation of 0.64 J/m² for this one", "AlAs ends, before relaxing and in one cell of its face, in AlAs, AlAs at 2.0 Å", "SiC₂N₄ ends, before relaxing and in one cell of its face, in N, C at 1.0 Å, N at 2.0 Å (the cut goes through a plane of N₂, and leaves it partly filled, with N)"], "other_endings": [], "bonding": "shortest distance across 1.86 Å (N–Al, the film's atom first); contacts within 1.17 times their covalent radii and 0.7 Å of both atoms' shortest: N–Al 1.5 per nm² at 1.86 Å, Si–As 1.5 per nm² at 2.55 Å", "structure": {"cell_A": [[4.007, 5.667, 0.0], [-8.015, 5.667, 0.0], [0.0, 0.0, 48.0]], "symbols": "Al As Al As Al As Al As Al As Al As Al As Al As Al As Al As Al As Al As Al As Al As Al As Al As Al As Al As Al As Al As Al As Al As Al As Al As Al As Al As Al As N C N Si Si C C N N N N N N C C N N Si Si C C N N N N N N C C N N Si Si C C N N N N N N C C N N Si Si C C N N N N N C N", "substrate_atoms": 54, "positions_from_the_learned_potential_A": [[-4.01, 5.24, 8.11], [-2.01, 9.75, 7.43], [-2.0, 8.52, 9.56], [-4.01, 7.09, 9.67], [-4.01, 5.65, 11.67], [-2.0, 9.89, 11.63], [-2.0, 8.5, 13.65], [-4.01, 7.08, 13.65], [-4.01, 5.67, 15.66], [-6.01, 4.25, 15.66], [-2.0, 8.5, 17.66], [-4.01, 7.08, 17.66], [-4.0, 5.64, 19.64], [-2.01, 9.89, 19.69], [-1.98, 8.48, 21.76], [-4.02, 7.1, 21.61], [-4.01, 5.26, 23.18], [-2.01, 9.76, 23.87], [-4.01, 10.91, 8.11], [2.0, 4.08, 7.43], [2.0, 2.85, 9.56], [-0.0, 1.43, 9.67], [-4.01, 11.32, 11.67], [2.0, 4.22, 11.63], [2.0, 2.83, 13.65], [0.0, 1.42, 13.65], [0.0, 0.0, 15.66], [2.0, 4.25, 15.66], [2.0, 2.83, 17.66], [0.0, 1.42, 17.66], [-4.02, 11.32, 19.66], [1.99, 4.23, 19.66], [1.98, 2.84, 21.73], [-0.03, 1.41, 21.66], [-4.05, 10.87, 23.22], [1.98, 4.02, 23.82], [-0.0, 5.24, 8.11], [-2.01, 4.08, 7.43], [-2.0, 2.85, 9.56], [-0.0, 7.09, 9.67], [0.0, 5.65, 11.67], [-2.0, 4.22, 11.63], [-2.0, 2.83, 13.65], [-0.0, 7.08, 13.65], [-0.0, 5.67, 15.66], [-2.0, 4.25, 15.66], [-2.0, 2.83, 17.66], [0.0, 7.08, 17.66], [0.0, 5.67, 19.68], [-2.0, 4.23, 19.66], [-2.02, 2.88, 21.75], [0.02, 7.08, 21.66], [0.04, 5.54, 23.61], [-1.99, 4.17, 23.79], [-2.79, 8.45, 40.57], [-2.75, 9.61, 40.34], [-6.76, 5.21, 40.13], [-6.36, 6.04, 38.78], [-0.9, 5.24, 38.31], [-3.5, 6.19, 38.58], [0.12, 2.81, 38.82], [-2.28, 6.06, 38.48], [-4.67, 6.36, 38.62], [-0.74, 3.7, 38.87], [0.88, 1.91, 38.8], [0.44, 6.0, 37.76], [-6.83, 5.36, 37.29], [1.16, 6.74, 37.1], [-2.92, 9.88, 36.91], [-2.07, 1.76, 36.52], [-2.98, 8.73, 36.51], [-1.46, 2.55, 35.16], [-3.62, 7.95, 35.16], [1.47, 2.41, 35.16], [-2.54, 5.25, 35.16], [-5.34, 8.0, 35.17], [0.26, 2.5, 35.16], [-2.95, 6.39, 35.15], [-2.11, 4.12, 35.16], [-3.01, 8.73, 33.79], [-2.08, 1.76, 33.8], [-2.53, 9.5, 32.98], [1.49, 6.66, 32.98], [-6.08, 4.59, 32.17], [1.03, 5.9, 32.17], [-5.46, 5.38, 30.82], [0.39, 5.12, 30.81], [-2.53, 5.25, 30.82], [1.47, 2.42, 30.81], [-1.33, 5.17, 30.83], [-3.74, 5.33, 30.81], [1.06, 3.56, 30.81], [-6.12, 6.95, 30.82], [0.89, 5.94, 29.4], [-5.97, 4.59, 29.37], [1.73, 6.77, 29.16], [-2.15, 9.28, 28.72], [-1.44, 1.95, 28.91], [-2.27, 8.25, 28.04], [-1.09, 2.58, 27.37], [-3.6, 7.47, 27.46], [1.77, 2.63, 27.31], [-2.56, 5.04, 27.14], [-5.01, 8.26, 27.38], [0.6, 2.78, 27.27], [-3.43, 5.92, 26.96], [-1.79, 4.16, 27.31], [-1.61, 1.58, 26.15], [1.32, 6.95, 25.64], [0.3, 6.6, 25.11]], "relaxed_positions_A": [[-4.01, 5.24, 8.11], [-2.01, 9.75, 7.43], [-2.0, 8.52, 9.56], [-4.01, 7.09, 9.67], [-4.01, 5.65, 11.67], [-2.0, 9.89, 11.63], [-2.0, 8.5, 13.65], [-4.01, 7.08, 13.65], [-4.01, 5.67, 15.66], [-6.01, 4.25, 15.66], [-2.0, 8.5, 17.66], [-4.01, 7.08, 17.66], [-4.07, 5.61, 19.65], [-2.09, 9.85, 19.75], [-2.14, 8.34, 21.75], [-4.2, 6.98, 21.71], [-4.07, 5.17, 23.37], [-2.25, 9.64, 23.97], [-4.01, 10.91, 8.11], [2.0, 4.08, 7.43], [2.0, 2.85, 9.56], [-0.0, 1.43, 9.67], [-4.01, 11.32, 11.67], [2.0, 4.22, 11.63], [2.0, 2.83, 13.65], [0.0, 1.42, 13.65], [0.0, 0.0, 15.66], [2.0, 4.25, 15.66], [2.0, 2.83, 17.66], [0.0, 1.42, 17.66], [-4.07, 11.32, 19.65], [1.94, 4.23, 19.66], [1.88, 2.84, 21.68], [-0.1, 1.4, 21.68], [-4.26, 10.92, 23.29], [1.81, 4.03, 23.76], [-0.0, 5.24, 8.11], [-2.01, 4.08, 7.43], [-2.0, 2.85, 9.56], [-0.0, 7.09, 9.67], [0.0, 5.65, 11.67], [-2.0, 4.22, 11.63], [-2.0, 2.83, 13.65], [0.0, 7.08, 13.65], [0.0, 5.67, 15.66], [-2.0, 4.25, 15.66], [-2.0, 2.83, 17.66], [0.0, 7.08, 17.66], [-0.04, 5.69, 19.66], [-2.03, 4.25, 19.64], [-2.07, 2.93, 21.71], [-0.04, 7.14, 21.63], [0.08, 5.72, 23.6], [-1.96, 4.26, 23.72], [-2.35, 9.0, 40.11], [-2.32, 10.16, 39.88], [-6.33, 5.77, 39.67], [-5.92, 6.6, 38.33], [-0.47, 5.79, 37.85], [-3.07, 6.74, 38.12], [0.56, 3.36, 38.36], [-1.84, 6.61, 38.02], [-4.23, 6.91, 38.16], [-0.31, 4.26, 38.41], [1.32, 2.47, 38.34], [0.88, 6.55, 37.3], [-6.39, 5.91, 36.83], [1.59, 7.29, 36.64], [-2.48, 10.43, 36.45], [-1.64, 2.31, 36.06], [-2.55, 9.28, 36.05], [-1.02, 3.1, 34.7], [-3.18, 8.5, 34.7], [1.91, 2.96, 34.7], [-2.1, 5.8, 34.7], [-4.9, 8.55, 34.71], [0.7, 3.05, 34.7], [-2.51, 6.94, 34.69], [-1.68, 4.67, 34.7], [-2.57, 9.28, 33.33], [-1.65, 2.32, 33.34], [-2.1, 10.05, 32.52], [1.92, 7.21, 32.52], [-5.65, 5.14, 31.71], [1.46, 6.45, 31.71], [-5.03, 5.94, 30.36], [0.82, 5.67, 30.35], [-2.1, 5.8, 30.36], [1.9, 2.97, 30.36], [-0.9, 5.72, 30.37], [-3.31, 5.89, 30.35], [1.49, 4.11, 30.35], [-5.69, 7.5, 30.36], [1.36, 6.53, 29.0], [-5.55, 5.18, 28.95], [2.17, 7.41, 28.77], [-1.81, 10.03, 28.11], [-1.05, 2.63, 28.51], [-2.05, 9.21, 27.25], [-0.55, 3.12, 26.94], [-2.86, 8.33, 26.07], [2.31, 2.87, 26.59], [-1.69, 5.74, 26.48], [-4.53, 8.34, 26.34], [1.15, 3.03, 26.88], [-2.33, 6.72, 26.14], [-1.07, 4.75, 26.79], [-1.24, 2.0, 25.87], [1.68, 7.28, 25.44], [0.66, 6.85, 24.96]], "largest_force_eV_per_A": 0.034}, "notes_on_the_results": {"warnings": ["Alone, the slab of SiC₂N₄ has states deep in its gap, as a face that isn't fully reconstructed does. Its bare levels, the dipole and the work may therefore be far from a real surface's, and so may the line-up where the crystals hardly bond.", "The joined cell has rearranged, moving an atom of N in SiC₂N₄ by 2.1 Å, and another search could end elsewhere.", "Alone, the slab of SiC₂N₄ has rearranged, moving an atom of N by 3.6 Å. Its bare levels are that slab's, and the work is measured against it.", "In the joined cell, through much of the slab of SiC₂N₄, some distances between neighbours have changed by about 0.7 Å beyond any strain, so it may no longer have the structure that is named."]}, "run_times": ["structure search with the learned potential PET-MAD and D3 (110 atoms): 606 s on 16 vCPUs (AMD EPYC).", "r²SCAN+rVV10 potentials and edges of a bulk crystal in our DFT code, 2 runs (2 to 14 atoms): 4 to 5 s each on 16 vCPUs (AMD EPYC).", "HSE06 band edges of a bulk crystal in our DFT code, 2 runs (2 to 14 atoms): 6 to 7 s each on 16 vCPUs (AMD EPYC).", "r²SCAN+rVV10 relaxation of a slab in our DFT code, 3 runs (54 to 110 atoms): 41 to 499 s each on 16 vCPUs (AMD EPYC).", "r²SCAN+rVV10 single point of a slab in our DFT code, 3 runs (54 to 110 atoms): 27 to 91 s each on 16 vCPUs (AMD EPYC)."]}